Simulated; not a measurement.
{"series": "Adsorption of the compounds MCp2 on amorphous HfO₂ with 6.7 OH per nm²", "what_changes": "the central atom M", "about": "These values are gathered from the members' own records, and the series may have further members that aren't given here. A pair of members is compared in the methods that have both. The methods disagree on it if two put it in opposite orders, each by more than any stated margin, and it's otherwise too close to tell if one is within that margin. Signs are counted likewise. A percentage is null where the mean size is within the margin. Agreement between methods doesn't show that they're right.", "quantities": [{"quantity": "adsorption energy, in eV", "methods_and_checks": ["Plane-wave PAW DFT, with one adsorbate in a periodic slab's cell. A learned potential proposed the poses, r²SCAN+rVV10 relaxed the best, and the other functionals took its lowest structure, which they relaxed again on metals and left as it was elsewhere, so another form may be lower in them. Each value is for the lowest structure found in which the adsorbate stays whole, counted from the clean slab and the free adsorbate, and is negative for binding. A member that reacted in every start, or in effect in its lowest structure, is missing. Reactions weren't searched for and no barrier was calculated, so a member with no remark on a lower product may be only metastable too. Members can also differ in their cell, as each one's coverage shows, and unlike surfaces in their slab's thickness and in how fully they're ended."], "members": [{"member": "MgCp2", "note": "0.8 per nm²; Mg bonded to the surface's O at 2.03 Å, with 3 Mg–C bonds much stretched; its class is unchecked against measurements; its own record has a doubt", "r²SCAN+rVV10": -1.66, "rev-vdW-DF2": -1.4, "RPBE-D3": -1.54, "HSE06-D3": -1.85, "ωB97M-V": -1.66}, {"member": "CoCp2", "note": "0.8 per nm²; no bond to the surface, reaching below the outermost atoms; its class is unchecked against measurements", "r²SCAN+rVV10": -1.03, "rev-vdW-DF2": -0.88, "RPBE-D3": -1.09, "HSE06-D3": -1.26, "ωB97M-V": -1.12}, {"member": "NiCp2", "note": "0.8 per nm²; no bond to the surface, reaching below the outermost atoms; its class is unchecked against measurements", "r²SCAN+rVV10": -1.03, "rev-vdW-DF2": -0.88, "RPBE-D3": -1.08, "HSE06-D3": -1.26, "ωB97M-V": -1.11}, {"member": "RuCp2", "note": "0.8 per nm²; no bond to the surface, reaching below the outermost atoms; its class is unchecked against measurements", "r²SCAN+rVV10": -1.05, "rev-vdW-DF2": -0.86, "RPBE-D3": -1.1, "HSE06-D3": -1.22, "ωB97M-V": -1.14}], "agreement": {"margin": 0.05, "all methods": {"on_each_member's_sign": {"agree": 4, "disagree": 0}, "on_each_pair's_order": {"agree": 3, "disagree": 0, "too_close_to_tell": 3}}, "rev-vdW-DF2 against r²SCAN+rVV10": {"on_each_member's_sign": {"agree": 4, "disagree": 0}, "on_each_pair's_order": {"agree": 3, "disagree": 0, "too_close_to_tell": 3}, "mean_difference": 0.188, "mean_absolute_difference_as_percent_of_the_mean_size": 15.7, "mean_absolute_difference_in_changes_between_members_as_percent_of_their_mean_size": 19.4}, "RPBE-D3 against r²SCAN+rVV10": {"on_each_member's_sign": {"agree": 4, "disagree": 0}, "on_each_pair's_order": {"agree": 3, "disagree": 0, "too_close_to_tell": 3}, "mean_difference": -0.01, "mean_absolute_difference_as_percent_of_the_mean_size": 5.9, "mean_absolute_difference_in_changes_between_members_as_percent_of_their_mean_size": 28.3}, "HSE06-D3 against r²SCAN+rVV10": {"on_each_member's_sign": {"agree": 4, "disagree": 0}, "on_each_pair's_order": {"agree": 3, "disagree": 0, "too_close_to_tell": 3}, "mean_difference": -0.205, "mean_absolute_difference_as_percent_of_the_mean_size": 17.2, "mean_absolute_difference_in_changes_between_members_as_percent_of_their_mean_size": 11.5}, "ωB97M-V against r²SCAN+rVV10": {"on_each_member's_sign": {"agree": 4, "disagree": 0}, "on_each_pair's_order": {"agree": 3, "disagree": 0, "too_close_to_tell": 3}, "mean_difference": -0.065, "mean_absolute_difference_as_percent_of_the_mean_size": 5.5, "mean_absolute_difference_in_changes_between_members_as_percent_of_their_mean_size": 14.7}}}]}